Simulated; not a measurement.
{"formula": "Hf2RhIrGe2", "space_group": "Pmc2_1", "property": "orbital make-up of the electronic states", "method": {"name": "r²SCAN, with Löwdin's projections of the states", "program": "our DFT code", "known_error": "In our tests on 61 crystals, our DFT code and VASP agreed within 0.05 eV on a centre and 1 point on a share nine times in ten, but another choice of orbitals often changes a share by 10 to 60% of itself, and typically moves a centre by 0.1 eV, or by 0.3 for an early metal's d and 0.7 for a metal's p."}, "notes": ["Our DFT code projects the states on free atoms' orbitals, made orthogonal by Löwdin's method, and our own script averages over energy, so counts and shares are approximate.", "A shell's centre is the mean energy of the middle 80% of its filled states, over all its element's atoms, and its marks are the means around their 10% and 90% points. Its count includes its share of the bonds, so a formally empty shell has one too.", "Energies are from the Fermi level, and states are counted down to −12 eV, or −17 for Hf 5d, Ge 4s and Ge 4p. A shell may have gaps between its marks, so its centre is a mean and needn't be a level. Weight in a distant band can pull a mark far out, and the centre too.", "Densities of states are of both spins, and are converged to about 5%, except beside narrow peaks and in dips. Those at the Fermi level are averaged over about 0.1 eV, so beside a steep edge they take in its tail.", "The rest of the states lies in shells that aren't named, such as most elements' outer s, or in no orbital, as between the atoms. Most metals' empty p shells aren't projected on, so their neighbours' counts and shares take in part of that weight.", "These states are calculated without spin–orbit coupling, which would split Hf 5d and Ir 5d."], "structure": {"cell": {"a": 3.996, "b": 7.534, "c": 6.529}, "sites": [["Hf", "2a", 0, 0.0603, 0], ["Hf", "2b", 0.5, 0.4385, 0.0456], ["Rh", "2a", 0, 0.3158, 0.3732], ["Ir", "2b", 0.5, 0.1842, 0.673], ["Ge", "2a", 0, 0.3682, 0.7573], ["Ge", "2b", 0.5, 0.1342, 0.2894]], "relaxed_in": "r²SCAN", "starting_structure": "a guess, made by putting other elements into another crystal's structure, and relaxing or resizing it with learned potentials"}, "values": {"filled_shells": {"Hf 5d": {"electrons_per_atom": 3.0, "centre_eV": -2.82, "lower_mark_eV": -7.4, "upper_mark_eV": -0.4}, "Rh 4d": {"electrons_per_atom": 8.3, "centre_eV": -3.15, "lower_mark_eV": -5.3, "upper_mark_eV": -1.4}, "Ir 5d": {"electrons_per_atom": 8.0, "centre_eV": -3.4, "lower_mark_eV": -5.6, "upper_mark_eV": -1.4}, "Ge 4s": {"electrons_per_atom": 1.3, "centre_eV": -9.96, "lower_mark_eV": -11.1, "upper_mark_eV": -5.2}, "Ge 4p": {"electrons_per_atom": 3.0, "centre_eV": -4.1, "lower_mark_eV": -6.4, "upper_mark_eV": -1.2}}, "states_at_the_fermi_level_per_eV_per_atom": 0.62, "mean_states_per_eV_per_atom_in_ranges_from_the_fermi_level": {"−1.5 to 0 eV": 0.51, "−0.3 to 0 eV": 0.58, "0 to 0.3 eV": 0.61, "0 to 1.5 eV": 0.42}, "shares_at_the_fermi_level_percent": {"Hf 5d": 45, "Rh 4d": 18, "Ir 5d": 17, "Ge 4p": 14, "Ge 4s": 1, "the rest": 5}, "states_at_the_fermi_level_per_eV_per_atom_of_its_element": {"Hf 5d": 0.85, "Rh 4d": 0.66, "Ir 5d": 0.65, "Ge 4s": 0.014, "Ge 4p": 0.26}}, "ground_state": {"method": "r²SCAN", "program": "our DFT code", "energy_above_hull_meV_per_atom": 0, "magnetic_order": "none"}, "notes_on_the_results": {"notes": ["Within 1.5 eV of the Fermi level the density of states, per eV and atom and averaged over about 0.1 eV, is highest (0.75) at the lower end of that range. Within 1.5 eV of the Fermi level it is lowest (0.072) at +0.75 eV."]}, "run_times": {"this_property": ["Our DFT code, r²SCAN single point with density of states (12 atoms, 270 k-points, 1,530-point k-mesh for the density of states): 78 s on 16 vCPUs (AMD EPYC)."]}}